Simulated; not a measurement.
{"property": "how strain changes a point defect's energies", "host": "zinc-blende GaSb", "formula": "GaSb", "defect": "Ga on a site of Sb", "symbol": "Ga_Sb", "method": "Plane-wave PAW DFT, in a supercell of 256 sites with one k-point away from Γ, Gaussian smearing of 0.01 eV and no symmetry, at 0 K and without vibrations, dispersion or spin–orbit coupling. Each charge starts from its own lowest site, structure and spin, which a search of many sites, rebonded shapes and random moves had found in r²SCAN and HSE06, without strain and with an older build. Other low shapes or spins were tried again here, and any that came lower was taken. HSE06 relaxed the atoms to 0.005 eV/Å without strain, and to 0.01 at each strain of the series. DD-r²SCAN, r²SCAN and HSEsol each moved the atoms again, without strain. Each method has its own lattice and elastic constants, and its cutoff's middle is 390 eV in HSE06, 450 eV in DD-r²SCAN, 450 eV in r²SCAN and 570 eV in HSEsol. DD-r²SCAN is a dielectric-dependent global hybrid on r²SCAN, whose 6.5% of exact exchange is the inverse of r²SCAN's optical permittivity. Each relaxed cell was searched for lower electronic states, with an open shell's net spin held. A strained one starts from the unstrained structure and magnetic order, so another form may come lower under strain. Dipoles come from the stress less the perfect supercell's, averaged over the defect's own symmetry. Charged formation energies have Kumagai and Oba's correction, with r²SCAN's static permittivity and its slope in the strain. Their dipoles take the band edge's own slope, in place of the program's estimated offset.", "known_error": "Against measurements, and as a share of their mean size, HSE06 missed the volumes of 12 dopants in Si, Ge, GaAs and diamond by 20% on average, the pressure shifts of 16 levels in Si, Ge, GaAs and InP by 19%, and the traceless dipoles of 6 defects in Si and diamond by 26%, with every clear sign right. Most of those levels' shifts are largely the band's own. No other host was checked, and so no oxide or nitride.", "definitions": "Strain and stress are positive in tension. The conventional cell's a lies along x and its b in the plane of x and y, and tensors are listed as xx, yy, zz, yz, xz and xy. The elastic dipole is minus the formation energy's slope in the strain, with the atoms' chemical potentials fixed. The relaxation volume is that energy's slope in the pressure, where 1 Å³ is 6.24 meV/GPa. It's the crystal's change of volume at a fixed number of sites. An atom's listed neighbours are only its nearest, and may leave out bonds that are over about a tenth longer. A charged defect's values depend on where its electrons go, and have the Fermi level tied to the valence band's top unless they name the conduction band. Where a strain splits either edge, dipoles and slopes take its mean, while the series takes the highest valence state and the lowest conduction one. Under biaxial strain the crystal is a film on the named plane with a free face, and under uniaxial stress a bar along the named direction with free sides, both by linear elasticity. Slopes are for the printed orientation under each equivalent plane or direction. The series takes at each sign the one that lowers the energy most, as if the defect could turn. Each charge is oriented and turned by itself, so the difference of two charges' printed slopes needn't be a level's.", "notes": ["At the charge 0: Another spin lay close in the search, so the spin is uncertain.", "DD-r²SCAN has no value for the charge 0, since an atom moved 0.44 Å from HSE06's structure.", "r²SCAN has no value for the charge 0, since an atom moved 0.46 Å from HSE06's structure.", "HSEsol has no value for the charge 0, since an atom moved 0.39 Å from HSE06's structure.", "At a volume change of -1.5% in HSE06, the charge 0 may have changed its form, as an atom moved 0.34 Å.", "At a biaxial strain of -2% in HSE06, the charge 0 may have changed its form, as an atom moved 0.53 Å.", "At a biaxial strain of -1% in HSE06, the charge 0 may have changed its form, as an atom moved 0.51 Å.", "At a uniaxial strain of -1% in HSE06, the charge 0 may have changed its form, as an atom moved 0.51 Å.", "In HSE06 the relaxation volume of the charge 0 is -2.1 Å³ by the energies at the two pressures, against -0.6 by the stress, so it's unsure or changes quickly with the volume."], "host_crystal": {"space_group": "F-43m", "a_b_c_Å": {"HSE06": [6.141, 6.141, 6.141], "DD-r²SCAN": [6.122, 6.122, 6.122], "r²SCAN": [6.132, 6.132, 6.132], "HSEsol": [6.078, 6.078, 6.078]}, "volume_per_atom_Å3": {"HSE06": 28.94, "DD-r²SCAN": 28.68, "r²SCAN": 28.82, "HSEsol": 28.06}, "bulk_modulus_GPa": {"HSE06": 54, "DD-r²SCAN": 55, "r²SCAN": 54, "HSEsol": 58}, "elastic_constants_in_HSE06_GPa": {"C11": 87, "C12": 37, "C44": 44}, "band_gap_eV": {"HSE06": 0.73, "DD-r²SCAN": 0.73, "r²SCAN": 0.42, "HSEsol": 0.9}, "gap_under_pressure_meV_per_GPa": {"HSE06": 153.1, "DD-r²SCAN": 145.1, "r²SCAN": 141.1, "HSEsol": 142.8}, "dipole_to_add_per_unit_charge_for_the_conduction_band_in_HSE06_eV": [8.2, 8.2, 8.2, 0.0, 0.0, 0.0]}, "states": [{"charge": 0, "net_spin_μB": 0, "structure_in_HSE06": {"point_group_within_0.04_Å": "3m", "in_words": "One Ga has 3 Ga at 2.45 Å, and lies 0.33 Å from a site of Sb, which in the perfect crystal has 4 neighbours at a mean 2.66 Å. The host's other largest moves are Ga by 0.31 Å.", "nearest_atoms_Å": ["Ga 0.00 0.00 0.00", "Ga 1.24 -1.24 -1.71", "Ga -1.72 -1.24 1.24", "Ga 1.24 1.71 1.24", "Ga -1.90 1.90 -1.90"]}, "Bader_charges_and_volumes_in_HSE06": "Ga +0.07 e and 26.4 Å³; the perfect host's Ga +0.44 e and 20.6 Å³; the perfect host's Sb -0.44 e and 37.3 Å³", "elastic_dipole_eV": {"HSE06": [-0.2, -0.2, -0.2, 2.2, -2.2, 2.2]}, "relaxation_volume_Å3": {"HSE06": -0.6}, "slopes_of_the_formation_energy": {"meV_per_%_of_biaxial_strain": {"(0 0 1), (0 1 0), (1 0 0)": {"HSE06": 2}}, "meV_per_%_of_strain_under_uniaxial_stress": {"[1 1 0], [1 0 -1], [0 1 1]": {"HSE06": -21}, "[1 -1 0], [0 1 -1], [1 0 1]": {"HSE06": 23}}}}, {"charge": -1, "net_spin_μB": 1, "structure_in_HSE06": {"point_group_within_0.04_Å": "3m", "in_words": "One Ga has 4 Ga at 2.45 to 2.58 Å, and lies on a site of Sb, which in the perfect crystal has 4 neighbours at a mean 2.66 Å. The largest moments, in μB, are 0.15 on Ga and 0.14 on Ga.", "nearest_atoms_Å": ["Ga 0.00 0.00 0.00", "Ga 1.36 -1.36 -1.51", "Ga -1.51 -1.36 1.36", "Ga 1.36 1.51 1.36", "Ga -1.49 1.49 -1.49"]}, "Bader_charges_and_volumes_in_HSE06": "Ga +0.05 e and 23.9 Å³", "elastic_dipole_eV": {"HSE06": [-2.6, -2.6, -2.6, 1.9, -1.9, 1.9], "DD-r²SCAN": [-3.3, -3.3, -3.3, 2.0, -2.0, 2.0], "r²SCAN": [-3.4, -3.4, -3.4, 2.0, -2.0, 2.0], "HSEsol": [-3.1, -3.1, -3.1, 2.1, -2.1, 2.1]}, "relaxation_volume_Å3": {"HSE06": -7.8, "DD-r²SCAN": -9.5, "r²SCAN": -10.1, "HSEsol": -8.6}, "relaxation_volume_with_the_Fermi_level_at_the_conduction_band_Å3": {"HSE06": -32.3, "DD-r²SCAN": -32.7, "r²SCAN": -32.7, "HSEsol": -31.5}, "slopes_of_the_formation_energy": {"meV_per_%_of_biaxial_strain": {"(0 0 1), (0 1 0), (1 0 0)": {"HSE06": 30, "DD-r²SCAN": 37, "r²SCAN": 39, "HSEsol": 35}}, "meV_per_%_of_strain_under_uniaxial_stress": {"[1 1 0], [1 0 -1], [0 1 1]": {"HSE06": -5, "DD-r²SCAN": -3, "r²SCAN": -2, "HSEsol": -5}, "[1 -1 0], [0 1 -1], [1 0 1]": {"HSE06": 34, "DD-r²SCAN": 39, "r²SCAN": 40, "HSEsol": 39}}}}, {"charge": -2, "net_spin_μB": 0, "structure_in_HSE06": {"point_group_within_0.04_Å": "-43m", "in_words": "One Ga has 4 Ga at 2.44 Å, and lies on a site of Sb, which in the perfect crystal has 4 neighbours at a mean 2.66 Å.", "nearest_atoms_Å": ["Ga 0.00 0.00 0.00", "Ga 1.41 -1.41 -1.41", "Ga -1.41 1.41 -1.41", "Ga -1.41 -1.41 1.41", "Ga 1.41 1.41 1.41"]}, "Bader_charges_and_volumes_in_HSE06": "Ga +0.06 e and 23.0 Å³", "elastic_dipole_eV": {"HSE06": [-2.4, -2.4, -2.4, 0.0, 0.0, 0.0], "DD-r²SCAN": [-3.0, -3.0, -3.0, 0.0, 0.0, 0.0], "r²SCAN": [-3.1, -3.1, -3.1, 0.0, 0.0, 0.0], "HSEsol": [-2.9, -2.9, -2.9, 0.0, 0.0, 0.0]}, "relaxation_volume_Å3": {"HSE06": -7.2, "DD-r²SCAN": -8.8, "r²SCAN": -9.4, "HSEsol": -8.1}, "relaxation_volume_with_the_Fermi_level_at_the_conduction_band_Å3": {"HSE06": -56.2, "DD-r²SCAN": -55.3, "r²SCAN": -54.6, "HSEsol": -53.8}, "slopes_of_the_formation_energy": {"meV_per_%_of_biaxial_strain": {"(0 0 1), (0 1 0), (1 0 0)": {"HSE06": 28, "DD-r²SCAN": 35, "r²SCAN": 36, "HSEsol": 33}}, "meV_per_%_of_strain_under_uniaxial_stress": {"[1 1 0], [1 -1 0], [1 0 -1], [0 1 1], [0 1 -1], [1 0 1]": {"HSE06": 13, "DD-r²SCAN": 17, "r²SCAN": 18, "HSEsol": 16}}}}], "levels": [{"transition": "(0/-1)", "above_the_valence_band_eV": {"HSE06": 0.04}, "growth_of_its_distance_from_the_valence_band_meV_per_GPa": {"HSE06": -45}, "growth_of_its_distance_from_the_conduction_band_meV_per_GPa": {"HSE06": 198}}, {"transition": "(-1/-2)", "above_the_valence_band_eV": {"HSE06": 0.2, "DD-r²SCAN": 0.19, "r²SCAN": 0.1, "HSEsol": 0.18}, "growth_of_its_distance_from_the_valence_band_meV_per_GPa": {"HSE06": 4, "DD-r²SCAN": 4, "r²SCAN": 4, "HSEsol": 3}, "growth_of_its_distance_from_the_conduction_band_meV_per_GPa": {"HSE06": 149, "DD-r²SCAN": 141, "r²SCAN": 137, "HSEsol": 139}}], "agreement_of_the_methods": "Each of the defect's volumes and slopes has 1 to 4 methods. Of the 10 that aren't close to zero, they agree on every sign, and their range is a median 21% of the largest size. They agree on the order of the charges' volumes.", "series_in_HSE06": {"hydrostatic_pressure": {"volume_change_%": [-1.5, 0.0, 1.5], "pressure_GPa": [0.83, 0.0, -0.77], "band_gap_eV": [0.858, 0.734, 0.612], "charge_0": {"change_in_formation_energy_meV": [-24, 0, -4], "mean_distance_from_Ga_to_its_3_nearest_Ga_Å": [2.44, 2.449, 2.459]}, "charge_-1": {"change_in_formation_energy_meV": [-42, 0, 36], "mean_distance_from_Ga_to_its_4_nearest_Ga_Å": [2.468, 2.484, 2.499]}, "charge_-2": {"change_in_formation_energy_meV": [-40, 0, 33], "mean_distance_from_Ga_to_its_4_nearest_Ga_Å": [2.429, 2.441, 2.453]}, "(0/-1)_above_the_valence_band_eV": [0.024, 0.041, 0.081], "(-1/-2)_above_the_valence_band_eV": [0.201, 0.199, 0.196]}, "biaxial_strain_on_(0 0 1)_unless_another_is_named": {"strain_%": [-2.0, -1.0, 0.0, 1.0, 2.0], "stress_GPa": [-2.0, -0.96, 0.0, 0.9, 1.73], "volume_change_per_unit_strain": 1.16, "band_gap_eV": [0.836, 0.788, 0.734, 0.565, 0.399], "rise_of_the_valence_top_beyond_its_mean_slope_meV": [84, 40, 0, 73, 143], "what_spin–orbit_coupling_would_add_to_that_rise_meV": [4, 1, 0, -33, -59], "charge_0": {"change_in_formation_energy_meV": [-190, -69, 0, -10, -38], "mean_distance_from_Ga_to_its_3_nearest_Ga_Å": [2.463, 2.475, 2.449, 2.457, 2.466]}, "charge_-1": {"change_in_formation_energy_meV": [-218, -96, 0, -64, -152], "mean_distance_from_Ga_to_its_4_nearest_Ga_Å": [2.456, 2.466, 2.484, 2.487, 2.495]}, "charge_-2": {"change_in_formation_energy_meV": [-232, -110, 0, -121, -238], "mean_distance_from_Ga_to_its_4_nearest_Ga_Å": [2.422, 2.431, 2.441, 2.451, 2.462]}, "(0/-1)_above_the_valence_band_eV": [0.014, 0.014, 0.041, -0.013, -0.072], "notes": ["At +1% and +2%, (0/-1) lies in the valence band, so the charge 0 isn't stable in the gap there, though the supercell holds it."], "(-1/-2)_above_the_valence_band_eV": [0.185, 0.185, 0.199, 0.142, 0.112]}, "uniaxial_stress_along_[1 1 0]_unless_another_is_named": {"strain_%": [-1.0, 0.0, 1.0], "stress_GPa": [-0.93, 0.0, 0.88], "volume_change_per_unit_strain": 0.56, "band_gap_eV": [0.717, 0.734, 0.653], "rise_of_the_valence_top_beyond_its_mean_slope_meV": [61, 0, 34], "what_spin–orbit_coupling_would_add_to_that_rise_meV": [-27, 0, -6], "charge_0": {"direction": ["[1 -1 0]", null, "[1 1 0]"], "change_in_formation_energy_meV": [-89, 0, -20], "mean_distance_from_Ga_to_its_3_nearest_Ga_Å": [2.481, 2.449, 2.456]}, "charge_-1": {"direction": ["[1 -1 0]", null, "[1 1 0]"], "change_in_formation_energy_meV": [-118, 0, -39], "mean_distance_from_Ga_to_its_4_nearest_Ga_Å": [2.472, 2.484, 2.488]}, "charge_-2": {"change_in_formation_energy_meV": [-136, 0, -55], "mean_distance_from_Ga_to_its_4_nearest_Ga_Å": [2.436, 2.441, 2.446]}, "(0/-1)_above_the_valence_band_eV": [0.012, 0.041, 0.023], "(-1/-2)_above_the_valence_band_eV": [0.181, 0.199, 0.183]}}, "run_times": ["r²SCAN relaxation and search for lower states of the perfect supercell, in the DFT code (256 atoms): 336 s on 32 vCPUs (Intel Xeon).", "r²SCAN relaxation, in the DFT code, 2 runs (256 atoms): 246 to 444 s each on 32 vCPUs (AMD EPYC 9755, Intel Xeon 6975P-C).", "HSE06 relaxation and search for lower states of the perfect supercell, in the DFT code (256 atoms): 101 s on one H100.", "HSE06 relaxation, in the DFT code, 2 runs (256 atoms): 45 to 58 s each on one H100.", "HSE06 relaxation and search for lower states, in the DFT code, 4 runs (256 atoms): 106 to 165 s each on one H100.", "HSE06 relaxations and searches for lower states under strain of the perfect supercell, in the DFT code, 4 runs (256 atoms): 193 to 376 s each on one H100.", "HSE06 relaxations and searches for lower states under strain, in the DFT code, 3 runs (256 atoms): 763 to 997 s each on one H100.", "DD-r²SCAN relaxation and search for lower states of the perfect supercell, in the DFT code (256 atoms): 137 s on one H100.", "DD-r²SCAN relaxation and search for lower states, in the DFT code, 3 runs (256 atoms): 132 to 193 s each on one H100.", "r²SCAN relaxation and search for lower states, in the DFT code, 3 runs (256 atoms): 771 to 1,720 s each on 32 vCPUs (AMD EPYC 9755, Intel Xeon 6975P-C).", "HSEsol relaxation and search for lower states of the perfect supercell, in the DFT code (256 atoms): 192 s on one H100.", "HSEsol relaxation and search for lower states, in the DFT code, 3 runs (256 atoms): 196 to 251 s each on one H100."]}